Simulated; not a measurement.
{"formula": "FrCuF4", "space_group": "P4/mbm", "property": "effective masses", "method": {"name": "r²SCAN without spin–orbit coupling or phonons, as the bare bands' conductivity masses, averaged over each edge's carriers at 300 K", "program": "The DFT code and BoltzTraP2 26.3.1", "known_error": "We have no test on the edges of a gap that may lie between d levels, whose masses depend strongly on the functional."}, "notes": ["A carrier's mass is the harmonic mean over directions.", "The distance to the next band is the least at one k-point, among the states within 0.1 eV of the edge.", "Spin–orbit coupling on its heavy atoms can change the masses markedly.", "Coordinates of k are in the reciprocal axes of the conventional cell.", "The remaining notes are on the crystal's structure and ground state.", "Nearly all the compounds of Fr from which the hull is built are copies of like elements' compounds, so a missing competing phase is likelier than usual.", "In our tests on oxides and fluorides of Cu or Ag that is beyond divalent, the gap in r²SCAN was typically 45 to 65% narrower than HSE06's, which may itself be too wide."], "caution": "Some of these results are doubtful; see the notes after them.", "structure": {"cell": {"a": 5.857, "c": 6.073}, "sites": [["Fr", "2a", 0, 0, 0], ["Cu", "2c", 0, 0.5, 0.5], ["F", "4f", 0, 0.5, 0.2103], ["F", "4h", 0.2141, 0.7141, 0.5]], "relaxed_in": "r²SCAN", "starting_structure": "a guess, made by putting other elements into another crystal's structure, with its cell estimated from like compounds, by learned potentials and a fit to DFT's volumes"}, "values": {"electron_mass_mₑ": 2.3, "electron_masses_by_direction_mₑ": {"in the ab plane": 4.4, "along c": 1.1}, "electron_density_of_states_mass_mₑ": 8.9, "effective_density_of_conduction_states_at_300_K_per_cm3": 6.7e+20, "conduction_bottom_at": "near k = (0.27, 0.2, 0)", "distance_to_the_next_conduction_band_eV": 0.0, "hole_mass_mₑ": 2.7, "hole_masses_by_direction_mₑ": {"in the ab plane": 2.2, "along c": 5.2}, "hole_density_of_states_mass_mₑ": 9.5, "effective_density_of_valence_states_at_300_K_per_cm3": 7.4e+20, "valence_top_at": "near k = (0.29, 0.03, 0.5)", "distance_to_the_next_valence_band_eV": 0.15}, "ground_state": {"method": "r²SCAN", "program": "dft", "energy_above_hull_meV_per_atom": 0, "magnetic_order": "none"}, "notes_on_the_results": {"notes": ["The valence band comes within 0.02 eV of its top at a point near k = (0.3, 0, 0.5) too.", "The gap of these bands, 1.53 eV, is well under HSE06's with spin–orbit coupling, 3.52, but HSE06 can overstate the gaps of such compounds, so either may be the nearer.", "The remaining notes are on the crystal's structure and ground state.", "The crystal's relaxation began in space group P2_1/c with 12 atoms in the primitive cell, and ended within 0.03 Å of the higher symmetry of space group P4/mbm."]}, "run_times": {"this_property": ["r²SCAN single point with band energies, 3 runs (12 atoms, 48 k-points): from 24 s (bands at 2 k-points) to 43 s (bands at 78 k-points) on 4 vCPUs (Intel Xeon), summing to 94 s.", "r²SCAN single point with band energies, 4 runs (12 atoms, 48 k-points): from 24 s (bands at 264 k-points) to 29 s (bands at 320 k-points) on 16 vCPUs (Intel Xeon), summing to 1.8 min.", "BoltzTraP2, band interpolation and Boltzmann transport (12 atoms, 8 bands, 608 irreducible k-points): 30 s on 4 vCPUs (Intel Xeon).", "Together these used 37 vCPU-minutes."]}}